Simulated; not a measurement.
{"material": "Fm-3m NaCl(100) on Cmcm Sr₃Sn₂O₇(100)", "family": "junctions of semiconductors and insulators", "design": {"substrate": "Sr3Sn2O7", "film": "NaCl", "fit": 1}, "method": "One abrupt interface between two stoichiometric slabs in vacuum, at 0 K, with the film strained to the substrate. Indices are on the axes of each space group's standard setting. Each crystal was relaxed beforehand in r²SCAN+rVV10 in VASP. The learned potential PET-MAD ranked its faces and endings, and with D3 chose the arrangement, and but for magnetic metals and some other magnets set the film's thinning and inner displacements and each slab's far face, which DFT holds as they are. r²SCAN+rVV10 in our DFT code (PAW, 480 eV, dipole correction) relaxed up to 6 Å on each side of the interface, and the same atoms of each slab alone, for up to three pairs of endings. The values are those of the pair with the highest work of separation less the cost of its two cuts, which is the potential's less what the bare slabs gain in DFT. Band edges are those of the unstrained bulk crystals in HSE06, plus any spin–orbit shift from r²SCAN in VASP, lined up by the atoms' potentials in each slab's middle, and followed to the interface along any field there.", "check_against_measurements": {"summary": "The valence offsets were compared with published measurements on 103 pairs, whatever face was measured, and the conduction offsets on 40, many of them derived from measured gaps. They were 0.91 and 0.93 eV off (root mean square). Half of the valence offsets were within 0.38 eV, but 19 missed by over 1 eV, and the worst by 3.9 eV. Sorted afterwards, those with a face that is said to be made neutral by a partly filled plane, or with a warning of a field, did no better than predicting no change, and those with a gap of over 6 eV were about 1.2 eV off. The work and the dipole are unchecked. About a fifth of the library was added after this comparison: most of its magnets, ordered alloys and semimetals, every crystal of over 24 atoms, and those with Pr, Nd or a noble gas.", "properties": {"valence offset": {"bar": "missed, with a mean error in a change of 0.92 eV, against a bar of 0.35 and 1.76 for predicting no change", "least_change_taken_as_resolved": "0.95 eV"}, "conduction offset": {"bar": "missed, with a mean error in a change of 0.70 eV, against a bar of 0.35 and 1.42 for predicting no change", "least_change_taken_as_resolved": "0.95 eV"}}}, "known_limit": "Our DFT code often warns that a k-mesh, which is shifted off Γ, lacks the crystal's symmetry. For 107 bulk crystals with that warning, the HSE06 gaps were within 0.1 eV of VASP's. Its effect on the slabs is untested.", "warnings": ["Nothing tests how far the two crystals would react in time, or whether this interface could be grown. Other faces, endings or oxygen contents can give very different values."], "substrate": {"formula": "Sr3Sn2O7", "space_group": "Cmcm", "lattice_lengths_A": [20.533, 5.791, 5.709], "face": "(100)", "cells_in_the_ending": 1, "outer_planes_before_relaxing": "Sr₂O₂, Sn₂O₂ at 1.9 Å, O₂ at 2.3 Å", "on_the_relaxed_bare_face": "each element's outermost atom lies at a depth of 0.0 Å for O, 0.2 Å for Sr and 2.0 Å for Sn", "hse06_gap_eV": 4.13, "r2scan_rvv10_gap_without_spin_orbit_coupling_eV": 3.16, "spin_orbit_coupling_included": true, "bare_ionisation_energy_eV": 5.34, "bare_electron_affinity_eV": 1.21}, "film": {"formula": "NaCl", "space_group": "Fm-3m", "lattice_lengths_A": [5.551, 5.551, 5.551], "face": "(100)", "cells_in_the_ending": 1, "outer_planes_before_relaxing": "NaCl, NaCl at 2.8 Å", "on_the_relaxed_bare_face": "each element's outermost atom lies at a depth of 0.0 Å for Cl and 0.1 Å for Na", "note": "The lattice lengths are the unstrained crystal's, and the bare levels the strained film's.", "hse06_gap_eV": 6.69, "r2scan_rvv10_gap_without_spin_orbit_coupling_eV": 6.02, "spin_orbit_coupling_included": false, "bare_ionisation_energy_eV": 7.53, "bare_electron_affinity_eV": 0.85}, "fit": "2 cells of NaCl(100) on 1 of Sr₃Sn₂O₇(100), with [010] along [001], in 33.1 Å² and 76 atoms; the film is strained by +4.3% and +2.8% in the plane and −1.3% along its normal", "values": {"valence_offset_eV": -1.01, "conduction_offset_eV": 1.55, "work_of_separation_J_per_m2": 0.92, "shortest_distance_across_A": 2.35, "interface_dipole_eV": 1.18, "alignment": "straddling (type I), with the lower conduction edge in Sr₃Sn₂O₇ and the higher valence edge in Sr₃Sn₂O₇"}, "standard_errors": {}, "definitions": {"valence_offset_eV": "The film's valence edge less the substrate's.", "conduction_offset_eV": "The film's conduction edge less the substrate's.", "work_of_separation_J_per_m2": "The energy to part the interface into two relaxed slabs, with the film still strained.", "shortest_distance_across_A": "The shortest distance between an atom of the substrate and one of the film.", "interface_dipole_eV": "How far joining raises the film's levels against the substrate's, from where a common vacuum level puts them."}, "search": ["the learned potential PET-MAD, with D3's dispersion, relaxed 32 placings, and has a work of separation of 1.01 J/m² for this one", "Sr₃Sn₂O₇ ends, before relaxing and in one cell of its face, in Sr₂O₂, Sn₂O₂ at 1.9 Å, O₂ at 2.3 Å", "NaCl ends, before relaxing and in one cell of its face, in NaCl, NaCl at 2.8 Å"], "other_endings": [], "bonding": "shortest distance across 2.35 Å (Na–O, the film's atom first); contacts within 1.17 times their covalent radii and 0.7 Å of both atoms' shortest: Na–O 6.0 per nm² at 2.35 Å, Cl–Sr 6.0 per nm² at 2.86 Å", "structure": {"cell_A": [[5.709, 0.0, 0.0], [0.0, 5.791, 0.0], [0.0, 0.0, 50.4]], "symbols": "O O Sr Sr O O Sn Sn O O Sr Sr O O O O Sn Sn O O Sr Sr O O O O Sr Sr O O Sn Sn O O Sr Sr O O O O Sn Sn O O Sr Sr O O Na Cl Na Cl Na Cl Na Cl Na Cl Na Cl Na Cl Na Cl Na Cl Na Cl Na Cl Na Cl Na Cl Na Cl", "substrate_atoms": 48, "positions_from_the_learned_potential_A": [[1.44, 1.78, 6.53], [4.27, 4.01, 6.53], [1.43, 4.23, 6.75], [4.27, 1.55, 6.75], [2.85, 5.78, 8.28], [5.7, 0.0, 8.27], [1.43, 1.44, 8.52], [4.28, 4.35, 8.53], [2.86, 2.89, 8.84], [0.01, 2.9, 8.83], [4.28, 1.47, 10.55], [1.43, 4.32, 10.55], [4.28, 4.74, 10.54], [1.42, 1.05, 10.54], [2.85, 2.9, 12.26], [0.0, 2.9, 12.26], [4.28, 4.35, 12.56], [1.43, 1.44, 12.56], [2.85, 0.0, 12.8], [0.0, 0.0, 12.8], [4.28, 1.51, 14.38], [1.43, 4.28, 14.38], [4.28, 4.03, 14.59], [1.43, 1.76, 14.59], [1.43, 4.65, 16.76], [4.28, 1.14, 16.76], [1.43, 1.39, 16.97], [4.28, 4.41, 16.97], [2.85, 2.9, 18.54], [0.0, 2.9, 18.54], [1.43, 4.34, 18.79], [4.28, 1.45, 18.79], [2.85, 0.0, 19.08], [0.0, 0.0, 19.08], [4.34, 4.35, 20.79], [1.48, 1.44, 20.79], [4.23, 1.82, 20.8], [1.37, 3.97, 20.81], [3.0, 5.62, 22.55], [0.14, 0.18, 22.55], [4.25, 1.46, 22.83], [1.39, 4.33, 22.83], [2.63, 2.7, 23.02], [5.49, 3.09, 23.02], [4.13, 4.45, 24.61], [1.28, 1.35, 24.61], [4.33, 1.16, 24.85], [1.47, 4.63, 24.85], [4.25, 1.45, 43.77], [4.25, 4.35, 43.87], [4.26, 4.36, 41.1], [1.39, 4.35, 41.07], [4.24, 1.45, 38.34], [4.24, 4.35, 38.34], [4.24, 4.35, 35.6], [1.39, 4.35, 35.6], [4.24, 1.45, 32.86], [4.24, 4.35, 32.86], [4.24, 4.34, 30.16], [4.24, 1.44, 30.07], [4.24, 1.4, 27.2], [4.25, 4.29, 27.46], [1.39, 4.35, 43.77], [1.39, 1.45, 43.87], [1.4, 1.46, 41.1], [4.24, 1.45, 41.07], [1.39, 4.35, 38.34], [1.39, 1.45, 38.34], [1.39, 1.45, 35.6], [4.24, 1.45, 35.6], [1.39, 4.35, 32.86], [1.39, 1.45, 32.86], [1.39, 1.46, 30.16], [1.39, 4.36, 30.07], [1.39, 4.4, 27.2], [1.4, 1.51, 27.46]], "relaxed_positions_A": [[1.44, 1.78, 6.53], [4.27, 4.01, 6.53], [1.43, 4.23, 6.75], [4.27, 1.55, 6.75], [2.85, 5.78, 8.28], [5.7, 0.0, 8.27], [1.43, 1.44, 8.52], [4.28, 4.35, 8.53], [2.86, 2.89, 8.84], [0.01, 2.9, 8.83], [4.28, 1.47, 10.55], [1.43, 4.32, 10.55], [4.28, 4.74, 10.54], [1.42, 1.05, 10.54], [2.85, 2.9, 12.26], [0.0, 2.9, 12.26], [4.28, 4.35, 12.56], [1.43, 1.44, 12.56], [2.85, 0.0, 12.8], [0.0, 0.0, 12.8], [4.28, 1.51, 14.38], [1.43, 4.28, 14.38], [4.28, 4.03, 14.59], [1.43, 1.76, 14.59], [1.43, 4.65, 16.76], [4.28, 1.14, 16.76], [1.43, 1.39, 16.97], [4.28, 4.41, 16.97], [2.85, 2.9, 18.54], [0.0, 2.9, 18.54], [1.43, 4.34, 18.79], [4.28, 1.45, 18.79], [2.85, 0.0, 19.08], [0.0, 0.0, 19.08], [4.34, 4.35, 20.79], [1.48, 1.44, 20.79], [4.23, 1.82, 20.8], [1.38, 3.97, 20.8], [2.99, 5.62, 22.56], [0.14, 0.17, 22.56], [4.25, 1.46, 22.83], [1.39, 4.33, 22.83], [2.64, 2.71, 23.02], [5.49, 3.08, 23.02], [4.14, 4.44, 24.6], [1.28, 1.35, 24.6], [4.33, 1.17, 24.85], [1.47, 4.62, 24.85], [4.25, 1.45, 43.79], [4.25, 4.35, 43.89], [4.26, 4.35, 41.12], [1.39, 4.35, 41.09], [4.24, 1.45, 38.35], [4.24, 4.35, 38.35], [4.24, 4.35, 35.61], [1.39, 4.35, 35.61], [4.24, 1.45, 32.87], [4.24, 4.35, 32.87], [4.24, 4.34, 30.16], [4.25, 1.44, 30.09], [4.24, 1.4, 27.19], [4.25, 4.29, 27.46], [1.39, 4.35, 43.79], [1.39, 1.45, 43.89], [1.4, 1.46, 41.12], [4.25, 1.45, 41.09], [1.39, 4.35, 38.35], [1.39, 1.45, 38.35], [1.39, 1.45, 35.61], [4.24, 1.45, 35.61], [1.39, 4.35, 32.87], [1.39, 1.45, 32.87], [1.39, 1.46, 30.16], [1.39, 4.36, 30.09], [1.39, 4.39, 27.19], [1.4, 1.51, 27.46]], "largest_force_eV_per_A": 0.046}, "run_times": ["structure search with the learned potential PET-MAD and D3 (76 atoms): 155 s on 16 vCPUs (AMD EPYC).", "r²SCAN+rVV10 potentials and edges of a bulk crystal in our DFT code, 2 runs (2 to 24 atoms): 4 to 11 s each on 16 vCPUs (AMD EPYC).", "HSE06 band edges of a bulk crystal in our DFT code (24 atoms): 8 s on 60 vCPUs (AMD EPYC).", "HSE06 band edges of a bulk crystal in our DFT code (2 atoms): 5 s on 16 vCPUs (Intel Xeon).", "r²SCAN+rVV10 relaxation of a slab in our DFT code, 3 runs (28 to 76 atoms): 16 to 91 s each on 16 vCPUs (AMD EPYC).", "r²SCAN+rVV10 single point of a slab in our DFT code, 3 runs (28 to 76 atoms): 11 to 44 s each on 16 vCPUs (AMD EPYC)."]}